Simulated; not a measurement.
{"series": "Selective deposition: Ru(tmm)(CO)₃ [tricarbonyl(trimethylenemethane)ruthenium] on a layer of OctSH [1-octanethiol] on each surface", "what_changes": "the surface", "about": "These values are gathered from the members' own records, and the series may have further members that aren't given here. A pair of members is compared in the methods that have both. The methods disagree on it if two put it in opposite orders, each by more than any stated margin, and it's otherwise too close to tell if one is within that margin. Signs are counted likewise. A percentage is null where the mean size is within the margin. Agreement between methods doesn't show that they're right.", "quantities": [{"quantity": "the whole precursor's adsorption energy on the full layer, in eV", "methods_and_checks": ["Plane-wave PAW DFT on slabs in the DFT code. Learned potentials proposed the structures, r²SCAN+rVV10 converged them, and any other method is a single point on those. Energies have no zero-point terms. Each member has the fastest of its searched reactions, by transition-state theory at 250 °C and 10 Pa, so the sort can change along the series. A product can fall back until its by-product leaves, or until a further step uses it up, which is assumed to take a second. An H atom that splits off an arriving molecule on a metal is assumed not to return. The layer is one packing in a small periodic cell, on an ideal slab, and a missing molecule repeats in every cell. A real layer has a range of gaps, and boundaries and dirt, and can spread aside to make room. A co-reactant can also change it, as by hydrolysing a silane's remaining ligands. So these numbers don't say whether a real film grows. No barrier in a layer has been checked against a measurement. Forty cases on layers were searched again, from another seed and with twice the effort. In r²SCAN+rVV10, 76 bound states moved by 0.06 eV on average (5% of the binding), and three were lower by 0.2 to 0.9 eV. 126 reactions' tops moved by 0.15 eV (13% of their mean distance from the gas's level): 12 were lower by 0.2 to 1.3 eV, and 14 higher by 0.2 to 1.0. So the fastest rate at 250 °C moved over a hundredfold on 17 of 75 faces. Both searches share their potentials and their rules for sites, and can miss the same path. These are calculated steps on ideal slabs, and no forecast of whether or where a film grows, even where the methods agree. A rule that we built on such steps called 22 of 50 published cases of selective deposition rightly (44%), where always saying “no selectivity” gets 25."], "members": [{"member": "bare Ru(0001)", "r²SCAN+rVV10": -0.32, "rev-vdW-DF2": -0.26, "optB88-vdW": -0.42}]}, {"quantity": "the energy of the fastest reaction's top on the full layer, from the reactants, in eV"}, {"quantity": "the whole precursor's adsorption energy on the layer with one molecule missing, in eV", "methods_and_checks": ["Plane-wave PAW DFT on slabs in the DFT code. Learned potentials proposed the structures, r²SCAN+rVV10 converged them, and any other method is a single point on those. Energies have no zero-point terms. Each member has the fastest of its searched reactions, by transition-state theory at 250 °C and 10 Pa, so the sort can change along the series. A product can fall back until its by-product leaves, or until a further step uses it up, which is assumed to take a second. An H atom that splits off an arriving molecule on a metal is assumed not to return. The layer is one packing in a small periodic cell, on an ideal slab, and a missing molecule repeats in every cell. A real layer has a range of gaps, and boundaries and dirt, and can spread aside to make room. A co-reactant can also change it, as by hydrolysing a silane's remaining ligands. So these numbers don't say whether a real film grows. No barrier in a layer has been checked against a measurement. Forty cases on layers were searched again, from another seed and with twice the effort. In r²SCAN+rVV10, 76 bound states moved by 0.06 eV on average (5% of the binding), and three were lower by 0.2 to 0.9 eV. 126 reactions' tops moved by 0.15 eV (13% of their mean distance from the gas's level): 12 were lower by 0.2 to 1.3 eV, and 14 higher by 0.2 to 1.0. So the fastest rate at 250 °C moved over a hundredfold on 17 of 75 faces. Both searches share their potentials and their rules for sites, and can miss the same path. These are calculated steps on ideal slabs, and no forecast of whether or where a film grows, even where the methods agree. A rule that we built on such steps called 22 of 50 published cases of selective deposition rightly (44%), where always saying “no selectivity” gets 25."], "members": [{"member": "bare Ru(0001)", "r²SCAN+rVV10": -0.38, "rev-vdW-DF2": -0.28, "optB88-vdW": -0.47}]}, {"quantity": "the energy of the fastest reaction's top on the layer with one molecule missing, from the reactants, in eV"}]}